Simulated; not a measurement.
{"material": "amorphous As₄₉Ge₈Se₄₃", "family": "chalcogenide glasses", "design": {"Ge": 8, "As": 49, "Sb": 0, "Si": 0, "Ga": 0, "chalcogens": {"Se": 100}}, "nominal_atomic_percent": {"As": 49, "Ge": 8, "Se": 43.0}, "method": "One small cell of this glass, which a learned potential quenched from the melt. r²SCAN-D3 in the DFT code relaxed the atoms without spin, in a cell whose volume the potential had set, and HSE06 was run on the result. A gap lies between a cell's highest filled and lowest empty levels at Γ. The gap without tail states leaves about four orbitals per hundred atoms out of each band. The formation energy is from the elements' crystals, with no correction. The quench is many orders of magnitude faster than any real melt's, and the glass has no hydrogen or pores, so a deposited film may be denser or lighter. This composition may crystallise or unmix when it is really melted. In tests r²SCAN-D3 lowered the potential's resting cells by 20 to 75 meV/atom, so the potential's structures are approximate.", "check_against_measurements": "None of these values has been checked against measurements.", "atoms_in_the_cell": {"As": 40, "Ge": 7, "Se": 35}, "shows_crystalline_order": false, "formation_energy_ev_per_atom": -0.048, "r2scan_gap_ev": 1.259, "r2scan_gap_without_tail_states_ev": 1.773, "hse06_gap_ev": 1.684, "hse06_gap_without_tail_states_ev": 2.249, "relaxation": {"converged": true, "steps": 18, "energy_change_ev": -2.608, "largest_force_left_ev_per_angstrom": 0.021}, "structure_from_the_learned_potential": {"cubic_cell_side_angstrom": 13.436, "positions_angstrom": {"As": [[0.258, 10.578, 4.541], [11.032, 6.676, 6.556], [12.175, 7.433, 4.496], [8.66, 3.532, 3.211], [0.517, 2.484, 5.754], [10.296, 12.393, 6.37], [0.018, 12.725, 7.745], [3.711, 6.697, 4.035], [9.726, 8.105, 12.578], [6.954, 0.335, 5.663], [1.411, 0.154, 5.852], [11.44, 3.467, 0.778], [1.627, 7.77, 1.171], [6.831, 7.388, 3.216], [10.946, 10.029, 6.711], [3.857, 4.361, 8.244], [4.989, 2.921, 2.878], [7.384, 10.266, 6.154], [2.587, 1.513, 0.885], [4.98, 4.806, 10.426], [13.385, 10.359, 6.992], [11.361, 9.757, 4.302], [10.509, 6.893, 10.517], [10.502, 6.39, 2.998], [6.751, 12.179, 7.606], [7.022, 2.16, 8.651], [4.715, 2.729, 0.406], [8.661, 1.726, 6.798], [11.968, 6.718, 0.978], [12.956, 6.347, 8.177], [4.769, 7.84, 6.011], [12.401, 8.332, 9.63], [8.439, 12.005, 4.727], [3.149, 12.633, 0.094], [9.194, 10.461, 11.843], [8.559, 3.971, 5.714], [2.763, 4.924, 11.561], [10.93, 2.162, 2.867], [1.557, 5.873, 5.059], [12.343, 1.634, 12.781]], "Ge": [[9.415, 2.759, 11.341], [10.448, 0.113, 13.139], [7.015, 7.977, 10.414], [1.97, 12.317, 9.208], [2.505, 2.429, 8.951], [5.767, 10.868, 12.282], [2.241, 9.885, 11.25]], "Se": [[3.486, 1.003, 3.074], [6.904, 5.24, 2.187], [8.577, 0.58, 11.74], [2.178, 2.597, 11.296], [9.072, 8.291, 2.716], [8.297, 3.977, 9.613], [2.591, 3.717, 5.476], [3.986, 9.359, 12.838], [4.946, 7.081, 9.646], [8.886, 7.72, 8.961], [0.279, 2.76, 8.117], [9.878, 0.201, 2.023], [1.567, 7.116, 7.135], [5.243, 10.042, 5.087], [2.742, 8.678, 3.146], [7.673, 10.822, 0.264], [12.905, 8.895, 1.355], [5.642, 3.289, 7.051], [9.225, 3.897, 13.42], [3.765, 4.922, 0.319], [0.657, 8.03, 11.325], [9.011, 12.412, 8.417], [0.559, 5.687, 1.805], [3.665, 0.404, 8.505], [5.004, 13.13, 12.136], [6.944, 6.844, 5.571], [6.546, 10.299, 10.118], [11.682, 2.626, 10.706], [13.256, 12.901, 4.18], [7.081, 1.737, 2.892], [7.506, 7.158, 12.558], [1.393, 12.205, 11.653], [2.918, 10.153, 8.986], [10.932, 4.312, 5.989], [11.238, 11.34, 12.787]]}}, "structure_relaxed_by_dft": {"cubic_cell_side_angstrom": 13.436, "positions_angstrom": {"As": [[0.426, 10.693, 4.297], [11.012, 6.715, 6.28], [12.258, 7.448, 4.24], [8.973, 3.547, 3.441], [0.63, 2.396, 5.821], [10.101, 12.194, 6.236], [13.354, 12.71, 7.489], [3.551, 6.568, 4.056], [9.702, 8.274, 12.437], [6.987, 0.367, 5.761], [1.447, 0.045, 5.685], [11.566, 3.281, 1.244], [1.611, 7.58, 1.063], [6.708, 7.584, 3.045], [10.993, 9.936, 6.405], [3.999, 4.314, 8.268], [5.615, 3.848, 2.82], [6.952, 10.381, 6.548], [2.98, 1.718, 1.636], [4.931, 4.851, 10.48], [13.407, 10.365, 6.769], [11.555, 9.795, 3.993], [10.449, 7.145, 10.351], [10.429, 6.593, 2.817], [6.722, 12.484, 7.866], [7.384, 2.093, 8.815], [4.853, 3.024, 0.597], [8.857, 1.639, 6.852], [11.834, 6.849, 0.736], [12.786, 6.433, 8.055], [4.721, 7.71, 6.009], [12.376, 8.548, 9.354], [8.131, 11.756, 4.834], [3.077, 12.923, 0.548], [8.939, 10.646, 11.959], [8.8, 3.932, 5.886], [2.688, 4.903, 11.562], [10.887, 1.963, 3.252], [1.485, 5.613, 5.099], [12.401, 1.409, 13.315]], "Ge": [[9.692, 2.718, 11.537], [10.358, 0.057, 0.102], [6.921, 8.031, 10.35], [1.797, 12.289, 8.982], [2.589, 2.443, 9.036], [5.426, 10.965, 12.233], [2.066, 9.891, 10.966]], "Se": [[4.208, 13.359, 2.624], [6.975, 5.55, 1.778], [8.555, 0.711, 12.105], [2.372, 2.516, 11.424], [8.924, 8.48, 2.627], [8.78, 3.911, 9.705], [2.705, 3.487, 5.314], [3.623, 9.462, 12.762], [4.804, 7.155, 9.806], [8.721, 7.797, 8.79], [0.376, 2.696, 8.196], [9.908, 13.373, 2.426], [1.528, 6.943, 7.114], [4.888, 10.037, 5.306], [2.52, 8.498, 3.138], [7.266, 10.779, 0.308], [13.036, 8.931, 1.129], [5.888, 3.199, 7.29], [9.644, 4.117, 0.041], [3.597, 5.063, 0.34], [0.692, 7.919, 10.951], [9.046, 12.157, 8.448], [0.354, 5.571, 1.521], [3.579, 0.371, 8.502], [4.68, 13.218, 12.193], [6.856, 6.825, 5.323], [6.366, 10.359, 10.129], [11.99, 2.247, 11.153], [13.226, 13.006, 4.002], [7.247, 2.035, 2.818], [7.58, 7.19, 12.429], [0.92, 11.97, 11.186], [2.967, 10.217, 8.798], [11.201, 4.331, 5.785], [10.916, 11.218, 13.185]]}}, "run_times": ["a learned potential's quench at 0.5 K/ps in LAMMPS, 4 melts to a run, 4 runs (400 atoms): 4,697 to 4,835 s each on 4 vCPUs (Intel Xeon).", "a learned potential's quench of 6 small cells in LAMMPS (81 atoms): 305 s on 4 vCPUs (AMD EPYC).", "r²SCAN-D3 relaxation, 6 runs (78 to 82 atoms): 130 to 487 s each on 16 vCPUs (AMD EPYC, Intel Xeon).", "r²SCAN-D3 single point, 6 runs (78 to 82 atoms): 12 to 22 s each on 16 vCPUs (AMD EPYC, Intel Xeon).", "HSE06 single point, 6 runs (78 to 82 atoms): 40 to 50 s each on 16 vCPUs (AMD EPYC)."]}